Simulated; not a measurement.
{"formula": "Fr2AuBr7", "space_group": "I4/mmm", "property": "relaxed structure and formation energy", "method": {"name": "r²SCAN+rVV10", "program": "dft", "known_error": "On compounds with a large volume per atom in our tests, it missed measured formation enthalpies by 0.06 eV per atom and volumes by 1.7% on average."}, "notes": ["A learned potential took the relaxation's first steps, and DFT finished it. No distortion of lower symmetry was looked for, except any that an order of spins or orbitals brings, so the crystal may be unstable against one.", "The values with spin–orbit coupling rest on a further run, with no atom moved. All the others leave it out.", "The hull is built from a list of measured and predicted phases of these elements, in the same method. Most of those were relaxed by a learned potential and then loosely by DFT, which in a few left the potential's cell as it was.", "A label such as Br1 counts that element's sites, in the structure's order.", "The formation energy is relative to bcc Fr (a calculated form, as the solid has never been made), fcc Au and solid Br₂.", "Our list of phases has no other structure of this formula, so none was compared.", "Nearly all the compounds of Fr from which the hull is built are copies of like elements' compounds, so a missing competing phase is likelier than usual.", "Francium has no stable isotope, so this crystal is radioactive.", "In our tests on compounds of Rh, Ir, Pd, Pt or Au with oxygen or a halogen, the gap in r²SCAN+rVV10 was typically 30 to 50% narrower than HSE06's, which may itself be too wide.", "With spin–orbit coupling a gap in r²SCAN+rVV10 is usually too narrow, so it needn't be nearer the real one than the gap without."], "structure": {"cell": {"a": 8.018, "c": 11.298}, "sites": [["Fr", "4d", 0, 0.5, 0.25], ["Au", "2a", 0, 0, 0], ["Br", "2b", 0, 0, 0.5], ["Br", "4e", 0, 0, 0.2738], ["Br", "8h", 0.2172, 0.2172, 0]], "relaxed_in": "r²SCAN+rVV10", "before_relaxation": {"source": "a guess, made by putting other elements into another crystal's structure, with its cell estimated from like compounds, by learned potentials and a fit to DFT's volumes", "space_group": "I4/mmm", "cell": {"a": 8.23, "c": 11.521}, "sites": [["Fr", "4d", 0, 0.5, 0.25], ["Au", "2a", 0, 0, 0], ["Br", "2b", 0, 0, 0.5], ["Br", "4e", 0, 0, 0.2757], ["Br", "8h", 0.2142, 0.2142, 0]]}}, "values": {"formation_energy_eV_per_atom": -0.966, "energy_above_hull_meV_per_atom": 0, "band_gap_eV": 1.39, "gap_is_direct": true, "least_direct_gap_eV": 1.39, "density_g_per_cm3": 5.5, "volume_Å3_per_atom": 36.31, "magnetic_order": "none", "formation_energy_with_spin_orbit_eV_per_atom": -0.965, "band_gap_with_spin_orbit_eV": 1.28, "least_direct_gap_with_spin_orbit_eV": 1.35, "dimensions_of_bonding": 3, "is_polar": false, "nearest_neighbours_Å": {"Au–Br": 2.46, "Br–Br": 2.56, "Fr–Br": 4.02}, "neighbours": {"Fr": "12 Br at 4.02 Å [FrBr₁₂ cuboctahedron]", "Au": "6 Br (4 at 2.46 and 2 at 3.09 Å) [AuBr₄ square]", "Br1": "2 Br at 2.56 Å (180° apart)", "Br2": "1 Br at 2.56 Å, 1 Au at 3.09 Å (Br–Br–Au 180°) and 4 Fr at 4.02 Å", "Br3": "1 Au at 2.46 Å and 4 Fr at 4.02 Å"}, "lowest_mixture_of_other_formulas": [{"formula": "Fr3Au2Br11", "space_group": "P2_1/c", "share_of_atoms": 0.8, "formation_energy_eV_per_atom": -0.924, "structure_is_by_analogy": true}, {"formula": "FrBr3", "space_group": "Pnma", "share_of_atoms": 0.2, "formation_energy_eV_per_atom": -1.066, "structure_is_by_analogy": true}], "energy_above_that_mixture_meV_per_atom": -13}, "notes_on_the_results": {"notes": ["The relaxed crystal is itself among the listed phases, one built by analogy with a form of Cs₂AuBr₇.", "No moments survive from a start with parallel spins.", "The band gap is direct, at a point near k = (0.5, 0.5, 0.41). The conduction bands are as low at the zone-boundary point k = (0.5, 0.5, 0), to within 0.01 eV. Here k is in the reciprocal axes of the conventional cell."]}, "run_times": {"relaxation_and_ground_state": ["The learned potential PET-MAD, first guess at the structure, which DFT may not use (10 atoms): 11 s on 4 vCPUs (AMD EPYC).", "r²SCAN+rVV10 single point, 2 runs (10 atoms): 15 s (16 k-points) and 61 s (3×3×3 k-mesh, spin-polarised) on 4 vCPUs (Intel Xeon).", "r²SCAN+rVV10 relaxation (10 atoms, 3×3×3 k-mesh, 6 steps): 1.9 min on 4 vCPUs (Intel Xeon).", "r²SCAN+rVV10 relaxation (10 atoms, 5×5×5 k-mesh, 3 steps): 33 s on 16 vCPUs (Intel Xeon).", "r²SCAN+rVV10 single point with band energies, 4 runs (10 atoms, 3×3×3 k-mesh): from 19 s (bands at 10 k-points) to 28 s (bands at 36 k-points) on 4 vCPUs (Intel Xeon), summing to 1.7 min.", "r²SCAN+rVV10+SOC single point with band energies, 2 runs (10 atoms, 16 k-points): 23 s (bands at 10 k-points) and 3.2 min (with a search for the band edges over many further k-points) on 16 vCPUs.", "Together these used 86 vCPU-minutes."]}}